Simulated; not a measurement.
{"property": "wetting of a surface by a metal: the energies of its first pseudomorphic layers", "metal": "Ru", "substrate": "Re(0001)", "series": ["Whole layers on Re(0001), by the metal", "Whole layers of Ru, by the substrate"], "slab": "The slab was cut from the bulk crystal, and its lowest 2 atoms are held. Its cell has 8 atoms.", "method": "Plane-wave PAW DFT, with a dipole correction, a 17×17 k-mesh and 0.15 eV of Gaussian smearing, from which the energies are extrapolated to none. r²SCAN+rVV10 (cutoff 450 eV) chose the structures. PBEsol (420 eV), rev-vdW-DF2 (420 eV) and RPBE (420 eV) relaxed those again wherever they give a value, with no wider search. Each of these has its own lattice constant, with r²SCAN+rVV10's c/a. In the DFT code each final energy had a search for lower electronic states with collinear spins, which doesn't try every magnetic order. There is no spin–orbit, zero-point or thermal term, and no vibrations were calculated. The free atom is in each method's lowest state, which needn't be the real atom's.", "search": "Each layer has one atom in the face's smallest cell. It was relaxed from each deep hollow of the best stack so far. Each method then relaxed the best again from a shifted start with no symmetry, while the other places may be saddles. The buried layer began as the first, with its atom and the substrate's top one swapped. The face's smallest cell allows nothing with a longer period, such as a slightly denser or looser layer, a dislocation, a ripple, or an alloy or antiferromagnetic order within a layer, any of which could lie lower. The clean face is unreconstructed too, which favours wetting where the real one reconstructs.", "definitions": "A layer's energy is the best stack's with it less the best without it, for each atom, over the unstrained bulk metal. If the first is negative, a whole layer is lower than large islands on this bare surface, so the metal wets it in equilibrium. If it's positive, this pseudomorphic layer alone doesn't wet.", "known_errors": "This method missed our own mark against measurements. In r²SCAN+rVV10 the first layer's sign gave the observed growth in 29 of 35 pairs, and wrongly said 'wets' in 1 and 'does not wet' in 5, while guessing that metals alone are wetted gets 29. Most of the latter misses are cobalt's. Real growth needn't be in equilibrium, and no nitride or carbide was among those pairs. On twelve of their own faces, metals' layers, which should be zero, were within 0.04 eV of it (about 1% of their cohesive energies). The smallest cell can hold a layer that isn't stable. Growing a stack layer by layer can miss a lower one. ", "layers'_energies_over_the_bulk_metal_eV": {"layer 1": {"r²SCAN+rVV10": -0.33, "PBEsol": -0.29, "rev-vdW-DF2": -0.29, "RPBE": -0.34}, "layer 2": {"r²SCAN+rVV10": 0.31, "PBEsol": 0.3, "rev-vdW-DF2": 0.28, "RPBE": 0.28}, "layer 3": {"r²SCAN+rVV10": 0.01, "PBEsol": 0.02, "rev-vdW-DF2": 0.01, "RPBE": 0.01}}, "agreement_on_the_sign": {"layer 1": "all 4 methods agree", "layer 2": "all 4 methods agree", "layer 3": "too close to tell, as a value is within 0.04 eV of zero"}, "first_layer's_change_of_the_surface_energy_J_per_m2": {"r²SCAN+rVV10": -0.8, "PBEsol": -0.72, "rev-vdW-DF2": -0.7, "RPBE": -0.8}, "first_layer's_binding_against_free_atoms_eV": {"r²SCAN+rVV10": 7.0, "PBEsol": 8.06, "rev-vdW-DF2": 7.45, "RPBE": 6.31}, "first_layer_buried_under_the_substrate's_top_layer_over_lying_on_it_eV": {"r²SCAN+rVV10": 0.3, "PBEsol": 0.27, "rev-vdW-DF2": 0.27, "RPBE": 0.31}, "free_atom's_unpaired_electrons": {"r²SCAN+rVV10": 4.0, "PBEsol": 4.0, "rev-vdW-DF2": 4.0, "RPBE": 4.0}, "bulk_metal_cohesive_energy_eV": {"r²SCAN+rVV10": 6.67, "PBEsol": 7.77, "rev-vdW-DF2": 7.16, "RPBE": 5.98}, "in_r²SCAN+rVV10": {"surface_cell_ang": [[2.752, 0.0], [1.376, 2.383]], "bulk_metal": "hcp, with a = 2.697 Å and c = 4.253 Å", "principal_strains_of_the_layers_percent": {"against its own hcp (0001)": [2.0, 2.0]}, "clean_slab": {"work_function_eV": 5.07}, "with 1 layer": {"neighbours_beneath_from_the_first_layer_up": ["3 Re at 2.57 Å, and straight above Re at a depth of 4.31 Å"], "top_layer's_other_places_over_this_one_eV": {"3 Re at 2.58 Å": 0.19}, "bader_charges_from_the_first_layer_up_e": [-0.2], "Hirshfeld_moments_from_the_first_layer_up_muB": [0.0], "top_layer's_d_band_centre_within_-10_to_8_eV_of_the_Fermi_level_eV": -1.48, "work_function_eV": 4.53, "atoms_ang": ["Re 0.000 0.000 2.000", "Re 2.752 1.589 4.226", "Re 0.000 0.000 6.470", "Re 2.752 1.588 8.692", "Re 0.000 0.000 10.911", "Re 2.752 1.588 13.173", "Re 0.000 0.000 15.349", "Re 2.752 1.588 17.640", "Ru 4.127 2.383 19.655"]}, "with 2 layers": {"neighbours_beneath_from_the_first_layer_up": ["3 Re at 2.66 Å, and straight above Re at a depth of 4.39 Å", "3 Ru at 2.58 Å, and straight above Re at a depth of 4.17 Å"], "top_layer's_other_places_over_this_one_eV": {"3 Ru at 2.60 Å": 0.26}, "bader_charges_from_the_first_layer_up_e": [-0.02, -0.08], "Hirshfeld_moments_from_the_first_layer_up_muB": [0.0, 0.0], "top_layer's_d_band_centre_within_-10_to_8_eV_of_the_Fermi_level_eV": -1.46, "work_function_eV": 5.03, "atoms_ang": ["Re 0.000 0.000 2.000", "Re 2.752 1.589 4.226", "Re -0.001 0.001 6.473", "Re 2.749 1.590 8.689", "Re -0.004 0.002 10.918", "Re 2.747 1.591 13.161", "Re -0.005 0.003 15.366", "Re 2.747 1.592 17.615", "Ru 4.124 2.386 19.752", "Ru 6.876 3.974 21.783"]}, "with 3 layers": {"neighbours_beneath_from_the_first_layer_up": ["3 Re at 2.67 Å, and straight above Re at a depth of 4.36 Å", "3 Ru at 2.66 Å, and straight above Re at a depth of 4.28 Å", "3 Ru at 2.56 Å, and straight above Ru at a depth of 4.14 Å"], "top_layer's_other_places_over_this_one_eV": {"3 Ru at 2.58 Å": 0.18}, "bader_charges_from_the_first_layer_up_e": [-0.1, 0.06, -0.06], "Hirshfeld_moments_from_the_first_layer_up_muB": [0.0, 0.0, 0.0], "top_layer's_d_band_centre_within_-10_to_8_eV_of_the_Fermi_level_eV": -1.56, "work_function_eV": 5.08, "atoms_ang": ["Re 0.000 0.000 2.000", "Re 2.752 1.589 4.226", "Re -0.002 0.002 6.482", "Re 2.748 1.592 8.682", "Re -0.005 0.004 10.932", "Re 2.746 1.594 13.146", "Re -0.007 0.007 15.383", "Re 2.743 1.597 17.601", "Ru 4.118 2.392 19.747", "Ru 6.868 3.982 21.882", "Ru 8.244 4.776 23.891"]}, "with the buried layer": {"top_atoms_ang": ["Re 2.751 1.589 13.162", "Re -0.001 0.000 15.346", "Ru 2.751 1.589 17.562", "Re 4.126 2.383 19.619"]}}, "run_times": ["r²SCAN+rVV10 relaxation of a bulk metal in the DFT code, 2 runs (2 atoms): 12 to 15 s each on 8 vCPUs (AMD EPYC).", "r²SCAN+rVV10 relaxation of a clean slab (8 atoms): 96 s on 16 vCPUs (AMD EPYC).", "r²SCAN+rVV10 relaxation of whole layers, with the search for lower states, in the DFT code, 8 runs (9 to 11 atoms): 120 to 767 s each on 8 vCPUs (AMD EPYC).", "r²SCAN+rVV10 relaxation of whole layers from a shifted start, with no symmetry, in the DFT code, 4 runs (9 to 11 atoms): 45 to 131 s each on 8 vCPUs (AMD EPYC).", "PBEsol relaxation of a bulk metal in the DFT code, 2 runs (2 atoms): 8 to 9 s each on 8 vCPUs (AMD EPYC).", "PBEsol relaxation of a clean slab (8 atoms): 9 s on 16 vCPUs (AMD EPYC).", "PBEsol relaxation of whole layers, with the search for lower states, in the DFT code, 4 runs (9 to 11 atoms): 80 to 113 s each on 8 vCPUs (AMD EPYC).", "PBEsol relaxation of whole layers from a shifted start, with no symmetry, in the DFT code, 4 runs (9 to 11 atoms): 34 to 77 s each on 8 vCPUs (AMD EPYC, Intel Xeon).", "rev-vdW-DF2 relaxation of a bulk metal in the DFT code, 2 runs (2 atoms): 9 to 11 s each on 8 vCPUs (AMD EPYC).", "rev-vdW-DF2 relaxation of a clean slab (8 atoms): 9 s on 16 vCPUs (AMD EPYC).", "rev-vdW-DF2 relaxation of whole layers, with the search for lower states, in the DFT code, 4 runs (9 to 11 atoms): 86 to 117 s each on 8 vCPUs (AMD EPYC).", "rev-vdW-DF2 relaxation of whole layers from a shifted start, with no symmetry, in the DFT code, 4 runs (9 to 11 atoms): 32 to 48 s each on 8 vCPUs (AMD EPYC).", "RPBE relaxation of a bulk metal in the DFT code, 2 runs (2 atoms): 8 s each on 8 vCPUs (AMD EPYC).", "RPBE relaxation of a clean slab (8 atoms): 6 s on 16 vCPUs (AMD EPYC).", "RPBE relaxation of whole layers, with the search for lower states, in the DFT code, 4 runs (9 to 11 atoms): 81 to 150 s each on 8 vCPUs (AMD EPYC).", "RPBE relaxation of whole layers from a shifted start, with no symmetry, in the DFT code, 4 runs (9 to 11 atoms): 36 to 69 s each on 8 vCPUs (AMD EPYC).", "r²SCAN+rVV10 single point of a clean slab, with the search for lower states, in the DFT code (8 atoms): 92 s on 16 vCPUs (AMD EPYC).", "r²SCAN+rVV10 states of a free atom in the DFT code (1 atoms): 40 s on 8 vCPUs (AMD EPYC).", "PBEsol single point of a clean slab, with the search for lower states, in the DFT code (8 atoms): 35 s on 16 vCPUs (AMD EPYC).", "PBEsol states of a free atom in the DFT code (1 atoms): 14 s on 8 vCPUs (AMD EPYC).", "rev-vdW-DF2 single point of a clean slab, with the search for lower states, in the DFT code (8 atoms): 41 s on 16 vCPUs (AMD EPYC).", "rev-vdW-DF2 states of a free atom in the DFT code (1 atoms): 24 s on 8 vCPUs (AMD EPYC).", "RPBE single point of a clean slab, with the search for lower states, in the DFT code (8 atoms): 48 s on 16 vCPUs (AMD EPYC).", "RPBE states of a free atom in the DFT code (1 atoms): 16 s on 8 vCPUs (AMD EPYC)."]}